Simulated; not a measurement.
{"material": "epitaxial SrTiO₃ on Si(001), with 4 added O atoms", "what": "A dielectric film's permittivity, and the inverse capacitance of its ideal interface, calculated in r²SCAN+rVV10", "check_against_measurements": "Neither the interface capacitance nor the permittivity was checked against measurements on such a channel. On six capacitors the same method's interface capacitance failed its check, doing worse than guessing. So it is only this model interface's, and shouldn't be taken for a real device's.", "starting_cell": "A slab has 20 Å of the channel, at r²SCAN's lattice from VASP, under 15 Å of the insulator, in a cell of 59 Å² with vacuum on both sides. Hydrogen closes the channel's back, and one of its deep planes is held. The film's crystal is of the Pm-3m type, strained in the plane by -1.4%. The channel's top atoms form rows of dimers, with half a layer of Sr in their troughs, and the film begins and ends with a plane of its alkaline-earth oxide. The interface has no added oxygen, or one O on each atom of a dimer (four a cell), or one within each dimer too (six). Each was started at three shifts. r²SCAN in our DFT code (PAW, 500 eV) relaxed 9 slabs, to 0.04 eV/Å. The lowest sound one with each amount of oxygen is kept. This one is 0.0 eV above the lowest that was kept, in r²SCAN, with oxygen priced where Si and quartz coexist. The runs that made it aren't among those below.", "relaxation": "r²SCAN+rVV10 in our DFT code relaxed that cell again, to 0.01 eV/Å, on r²SCAN's lattice, at which it leaves the channel in slight tension (about 0.6% in Ge), with no spin and with only its lowest 3 Å held. No atom moved more than 0.23 Å. It wasn't searched for unstable modes.", "warnings": ["The channel is only about 2 to 3 nm thick, so it is a quantum well and not a wafer's inversion layer. The inverse capacitance includes the carriers' depth in it, and so depends on its thickness, on their sign and density, and on whether the interface holds them. In many such cells they spread through the whole well.", "The k-mesh is too coarse to resolve the subbands away from Γ, or any other valleys, and there is no spin–orbit coupling. Neither effect was tested."], "definitions": "The permittivity is along the film's normal. For a film of thickness t, 1/C per area is t/(ε ε₀) plus this one interface's inverse capacitance, and a capacitor's other interface adds its own. t counts from an arbitrary plane between the two sides, at the height 28.40 Å in the structure below, and each Å by which that plane is moved into the film adds 11.29/ε m²/F. A negative value only means that the film acts thinner than t. The added oxide thickness is the same quantity in Å of SiO₂. The channel's quantum capacitance is left out, and is a further term in series, which can be far larger.", "with_relaxed_ions": {"method": "r²SCAN+rVV10, on 4×4 k-points with 0.026 eV of Fermi–Dirac smearing. A charged sheet over the film draws in 3×10¹² electrons per cm², and the values come from a straight line through the potential's change in the film. The ions relax in its field, at 0 K, with the film free along its normal and in shear but clamped in its plane. Constant forces cancel those that the first relaxation left.", "program": "Our DFT code (PAW, 500 eV)", "known_error": "The inverse capacitance depends on the model by several m²/F. Two of CaF₂ on Si(111), with 20 and 30 Å of Si, differ by 3.2. Four of SiO₂ on Si(001), with different bonding, were nearly 5 apart in a trial, which missed our bar of 2.9. The permittivity's error is unknown here. In thicker, unstrained crystalline films on metals it was a median of 4% from measurements, but four of five above 30 were 18 to 110% too high.", "warnings": ["Some of these results are doubtful; see the notes after them."], "why_null": "The film is too thin or uneven for one permittivity, which varies by 93% in its middle.", "errors_from_the_lines_bend_and_any_leak_alone": {"permittivity": 300.0, "inverse_capacitance_m2_per_F": 0.3}, "static_permittivity": null, "inverse_interface_capacitance_m2_per_F": 11.1, "added_oxide_thickness_A": 3.8, "notes_on_the_results": {"warnings": ["The gate stack's results may be inaccurate because the permittivity varies by 93.5% near the middle of the film. Use a thicker film of one material.", "So high a permittivity rests on a soft mode, and is very sensitive to the lattice and the temperature."]}}, "with_frozen_ions": {"method": "r²SCAN+rVV10, on 4×4 k-points with 0.026 eV of Fermi–Dirac smearing. A charged sheet over the film draws in 3×10¹² electrons per cm², and the values come from a straight line through the potential's change in the film. The ions are frozen.", "program": "Our DFT code (PAW, 500 eV)", "known_error": "The inverse capacitance depends on the model by several m²/F. Two of CaF₂ on Si(111), with 20 and 30 Å of Si, differ by 3.2. Four of SiO₂ on Si(001), with different bonding, were nearly 5 apart in a trial, which missed our bar of 2.9. The permittivity's error is unknown here. In thicker, unstrained crystalline films on metals it was 5% too high on average.", "warnings": ["Some of these results are doubtful; see the notes after them."], "errors_from_the_lines_bend_and_any_leak_alone": {"permittivity": 0.08, "inverse_capacitance_m2_per_F": 0.2}, "electronic_permittivity": 5.49, "inverse_interface_capacitance_m2_per_F": 12.0, "added_oxide_thickness_A": 4.1, "notes_on_the_results": {"warnings": ["The gate stack's results may be inaccurate because the permittivity varies by 1.5% near the middle of the film. Use a thicker film of one material."]}}, "structure": {"about": "As relaxed above.", "cell_in_the_plane_A": [[7.693, 0.0], [0.0, 7.693]], "symbols": "Si Si Si Si Si Si Si Si Si Si Si Si Si Si Si Si Si Si Si Si Si Si Si Si Si Si Si Si Si Si Si Si Si Si Si Si Si Si Si Si Si Si Si Si Si Si Si Si Si Si Si Si Si Si Si Si Si Si Si Si Si Si Si Si H H H H H H H H O O O O Sr Sr O O O Sr O Sr Sr Sr Ti Ti O O Ti O Ti O O O O O O O O Sr O Sr Sr Sr Ti Ti O O Ti O Ti O O O O O O O O Sr O Sr Sr Sr Ti Ti O O Ti O Ti O O O O O O O O Sr O Sr Sr Sr", "positions_A": "0.66 3.85 27.73; 0.66 0.00 27.73; 3.18 0.00 27.73; 3.18 3.85 27.73; 0.14 5.77 26.40; 0.14 1.92 26.40; 3.70 5.77 26.40; 3.70 1.92 26.40; 1.92 5.77 24.90; 1.92 1.92 24.90; 5.77 5.77 25.19; 5.77 1.92 25.19; 1.92 3.85 23.58; 1.92 0.00 23.58; 5.77 0.00 23.79; 5.77 3.85 23.79; -0.06 3.85 22.33; -0.06 0.00 22.33; 3.90 0.00 22.33; 3.90 3.85 22.33; -0.04 5.77 20.97; -0.04 1.92 20.97; 3.88 5.77 20.97; 3.88 1.92 20.97; 1.92 5.77 19.65; 1.92 1.92 19.65; 5.77 5.77 19.58; 5.77 1.92 19.58; 1.92 3.85 18.28; 1.92 0.00 18.28; 5.77 0.00 18.23; 5.77 3.85 18.23; 0.01 3.85 16.90; 0.01 0.00 16.90; 3.83 0.00 16.90; 3.83 3.85 16.90; 0.00 5.77 15.54; 0.00 1.92 15.54; 3.84 5.77 15.54; 3.84 1.92 15.54; 1.92 5.77 14.18; 1.92 1.92 14.18; 5.77 5.77 14.19; 5.77 1.92 14.19; 1.92 3.85 12.82; 1.92 0.00 12.82; 5.77 0.00 12.83; 5.77 3.85 12.83; -0.01 3.85 11.47; -0.01 0.00 11.47; 3.85 0.00 11.47; 3.85 3.85 11.47; 0.00 5.77 10.11; 0.00 1.92 10.11; 3.84 5.77 10.11; 3.84 1.92 10.11; 1.92 5.77 8.76; 1.92 1.92 8.76; 5.77 5.77 8.75; 5.77 1.92 8.75; 1.92 3.85 7.41; 1.92 0.00 7.41; 5.77 0.00 7.41; 5.77 3.85 7.41; 0.80 3.85 6.50; 3.05 3.85 6.50; 0.80 0.00 6.50; 3.05 0.00 6.50; 4.64 0.00 6.50; 6.90 0.00 6.50; 4.64 3.85 6.50; 6.90 3.85 6.50; -0.25 3.85 29.09; -0.25 0.00 29.09; 4.09 0.00 29.09; 4.09 3.85 29.09; 5.77 5.77 29.07; 5.77 1.92 29.07; 5.76 5.77 43.32; 5.76 1.92 43.32; 1.92 5.77 43.32; 3.81 3.85 43.16; 1.92 1.92 43.32; 3.82 0.00 43.16; 7.71 3.85 43.16; 7.72 0.00 43.16; 5.76 5.77 41.42; 5.76 1.92 41.42; 5.97 3.85 41.34; 5.56 0.00 41.34; 1.92 5.77 41.36; 3.85 5.57 41.35; 1.92 1.92 41.36; 3.85 2.13 41.35; 1.72 3.85 41.36; 2.12 0.00 41.36; 7.68 5.97 41.35; 7.68 1.72 41.35; 5.76 5.77 39.35; 5.76 1.92 39.35; 1.92 5.77 39.39; 3.84 3.85 39.34; 1.92 1.92 39.39; 3.83 0.00 39.34; 7.70 3.85 39.34; 7.69 0.00 39.34; 5.76 5.77 37.43; 5.77 1.92 37.43; 5.57 3.85 37.37; 5.96 0.00 37.37; 1.92 5.77 37.37; 3.85 5.97 37.40; 1.92 1.92 37.37; 3.85 1.73 37.40; 2.11 3.85 37.42; 1.72 0.00 37.42; 7.68 5.57 37.40; 7.68 2.12 37.40; 5.76 5.77 35.39; 5.76 1.92 35.39; 1.92 5.77 35.46; 3.83 3.85 35.44; 1.92 1.92 35.46; 3.85 0.00 35.44; 7.68 3.85 35.44; 7.70 0.00 35.44; 5.76 5.77 33.45; 5.76 1.92 33.45; 5.87 3.85 33.39; 5.66 0.00 33.39; 1.92 5.77 33.40; 3.85 5.67 33.45; 1.92 1.92 33.40; 3.85 2.03 33.45; 1.82 3.85 33.50; 2.02 0.00 33.50; 7.68 5.87 33.45; 7.68 1.82 33.45; 5.76 5.77 31.39; 5.77 1.92 31.39; 1.92 5.77 31.53; 3.79 3.85 31.62; 1.92 1.92 31.53; 3.79 0.00 31.62; 7.74 3.85 31.62; 7.74 0.00 31.62"}, "run_times": ["r²SCAN+rVV10 relaxation of the stack in our DFT code (146 atoms): 689 s on 16 vCPUs (AMD EPYC).", "r²SCAN+rVV10 gating of the stack with frozen ions in our DFT code (146 atoms): 736 s on 16 vCPUs (AMD EPYC).", "r²SCAN+rVV10 gating of the stack with relaxed ions in our DFT code (146 atoms): 3,079 s on 32 vCPUs (AMD EPYC)."]}